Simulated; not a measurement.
{"series": "Wet etching by OH⁻ with N(CH₃)₄⁺, with 3 further water molecules: Si–SiH₃, with OH or SiH₃ on the centre", "what_changes": "the number of SiH₃ groups on the centre", "about": "These values are gathered from the members' own records, and the series may have further members that aren't given here. A pair of members is compared in the methods that have both. The methods disagree on it if two put it in opposite orders, each by more than any stated margin, and it's otherwise too close to tell if one is within that margin. Signs are counted likewise. A percentage is null where the mean size is within the margin. Agreement between methods doesn't show that they're right.", "quantities": [{"quantity": "the free-energy barrier at 25 °C, in kJ/mol, as the largest rise from the separate reactants, their complex or an intermediate", "methods_and_checks": ["Each cluster is a free molecule, whose name gives the bond that breaks after a dash, or as atoms 1 and 2 of its SMILES, and one step's rate isn't a film's etch rate. The functionals' values are def2-TZVPD single points by PySCF 2.15.1, in SMD water unless another continuum is named, on B3LYP-D4's structures, which a learned potential proposed, and with B3LYP-D4's vibrations. Any CCSD(T) is Psi4 1.11's DLPNO, with MP2's correction to the basis limit and ωB97M-V's solvation. The separate reactants are the cluster alone, and the etchant with its waters, each at 1 mol/L but for water, which is pure. Every method's barrier is along the path whose top is the lowest found by ωB97M-V, though it may start from a minimum beside that path, and every method's highest free energy is on that same path, which needn't be the lowest by the other methods. These calculations missed their check against measurements. ωB97M-V's barriers are 13 kJ/mol (17%) off on average for molecules in water, and order 49 of 53 clearly different pairs rightly, but its differences are about as far off as the measured ones are large. Against films' etch rates it's 27 kJ/mol (30%) off for Si, Ge and their compounds, and 44 (54%) too low for metals' oxides. It orders only 24 of 35 clear pairs of films rightly, and wrongly makes nitride faster than silica in dilute HF, and Ge slower than Si in H₂O₂.", "Water's own path also runs in such a bath, so a barrier above water's doesn't mean that this etchant slows the step.", "The etchant's parts start together, and the cost of bringing them together from a dilute bath is left out."], "members": [{"member": "Si(OH)₃–SiH₃", "note": "Associative. Its zero leaves out the coming together of C₄H₁₂N⁺ and OH⁻ from a dilute bath, whose free energy is +6 kJ/mol by ωB97M-V at 1 mol/L, from three waters round each.", "ωB97M-V": 49.9, "PBE0-D3(BJ)": 58.1, "r²SCAN-D4": 54.1, "LC-ωPBE-D3(BJ)": 53.0, "ωB97M-V in C-PCM": 54.0}, {"member": "Si(SiH₃)(OH)₂–SiH₃", "note": "Associative. Its zero leaves out the coming together of C₄H₁₂N⁺ and OH⁻ from a dilute bath, whose free energy is +6 kJ/mol by ωB97M-V at 1 mol/L, from three waters round each.", "ωB97M-V": 52.8, "PBE0-D3(BJ)": 59.9, "r²SCAN-D4": 57.8, "LC-ωPBE-D3(BJ)": 56.8, "ωB97M-V in C-PCM": 52.0}, {"member": "Si(SiH₃)₂(OH)–SiH₃", "note": "Associative. Its zero leaves out the coming together of C₄H₁₂N⁺ and OH⁻ from a dilute bath, whose free energy is +6 kJ/mol by ωB97M-V at 1 mol/L, from three waters round each.", "ωB97M-V": 50.5, "PBE0-D3(BJ)": 55.8, "r²SCAN-D4": 54.2, "LC-ωPBE-D3(BJ)": 53.3, "ωB97M-V in C-PCM": 48.0}, {"member": "Si(SiH₃)₃–SiH₃", "note": "Associative. Its zero leaves out the coming together of C₄H₁₂N⁺ and OH⁻ from a dilute bath, whose free energy is +6 kJ/mol by ωB97M-V at 1 mol/L, from three waters round each.", "ωB97M-V": 59.4, "PBE0-D3(BJ)": 64.2, "r²SCAN-D4": 65.3, "LC-ωPBE-D3(BJ)": 77.9, "ωB97M-V in C-PCM": 54.9}], "agreement": {"margin": 4.0, "all methods": {"on_each_member's_sign": {"agree": 4, "disagree": 0}, "on_each_pair's_order": {"agree": 1, "disagree": 0, "too_close_to_tell": 5}}, "PBE0-D3(BJ) against ωB97M-V": {"on_each_member's_sign": {"agree": 4, "disagree": 0}, "on_each_pair's_order": {"agree": 3, "disagree": 0, "too_close_to_tell": 3}, "mean_difference": 6.35, "mean_absolute_difference_as_percent_of_the_mean_size": 11.9, "mean_absolute_difference_in_changes_between_members_as_percent_of_their_mean_size": 39.0}, "r²SCAN-D4 against ωB97M-V": {"on_each_member's_sign": {"agree": 4, "disagree": 0}, "on_each_pair's_order": {"agree": 3, "disagree": 0, "too_close_to_tell": 3}, "mean_difference": 4.7, "mean_absolute_difference_as_percent_of_the_mean_size": 8.8, "mean_absolute_difference_in_changes_between_members_as_percent_of_their_mean_size": 24.0}, "LC-ωPBE-D3(BJ) against ωB97M-V": {"on_each_member's_sign": {"agree": 4, "disagree": 0}, "on_each_pair's_order": {"agree": 3, "disagree": 0, "too_close_to_tell": 3}, "mean_difference": 7.1, "mean_absolute_difference_as_percent_of_the_mean_size": 13.4, "mean_absolute_difference_in_changes_between_members_as_percent_of_their_mean_size": 155.8}, "ωB97M-V in C-PCM against ωB97M-V": {"on_each_member's_sign": {"agree": 4, "disagree": 0}, "on_each_pair's_order": {"agree": 1, "disagree": 0, "too_close_to_tell": 5}, "mean_difference": -0.925, "mean_absolute_difference_as_percent_of_the_mean_size": 5.6, "mean_absolute_difference_in_changes_between_members_as_percent_of_their_mean_size": 89.3}}}, {"quantity": "the path's highest free energy above the separate reactants at 25 °C, in kJ/mol", "methods_and_checks": ["Each cluster is a free molecule, whose name gives the bond that breaks after a dash, or as atoms 1 and 2 of its SMILES, and one step's rate isn't a film's etch rate. The functionals' values are def2-TZVPD single points by PySCF 2.15.1, in SMD water unless another continuum is named, on B3LYP-D4's structures, which a learned potential proposed, and with B3LYP-D4's vibrations. Any CCSD(T) is Psi4 1.11's DLPNO, with MP2's correction to the basis limit and ωB97M-V's solvation. The separate reactants are the cluster alone, and the etchant with its waters, each at 1 mol/L but for water, which is pure. Every method's barrier is along the path whose top is the lowest found by ωB97M-V, though it may start from a minimum beside that path, and every method's highest free energy is on that same path, which needn't be the lowest by the other methods. These calculations missed their check against measurements. ωB97M-V's barriers are 13 kJ/mol (17%) off on average for molecules in water, and order 49 of 53 clearly different pairs rightly, but its differences are about as far off as the measured ones are large. Against films' etch rates it's 27 kJ/mol (30%) off for Si, Ge and their compounds, and 44 (54%) too low for metals' oxides. It orders only 24 of 35 clear pairs of films rightly, and wrongly makes nitride faster than silica in dilute HF, and Ge slower than Si in H₂O₂.", "Water's own path also runs in such a bath, so a barrier above water's doesn't mean that this etchant slows the step.", "The etchant's parts start together, and the cost of bringing them together from a dilute bath is left out."], "members": [{"member": "Si(OH)₃–SiH₃", "ωB97M-V": 28.1, "PBE0-D3(BJ)": 33.5, "r²SCAN-D4": 25.6, "LC-ωPBE-D3(BJ)": 36.4, "ωB97M-V in C-PCM": 17.8}, {"member": "Si(SiH₃)(OH)₂–SiH₃", "ωB97M-V": 26.5, "PBE0-D3(BJ)": 31.8, "r²SCAN-D4": 27.1, "LC-ωPBE-D3(BJ)": 33.7, "ωB97M-V in C-PCM": 16.7}, {"member": "Si(SiH₃)₂(OH)–SiH₃", "ωB97M-V": 28.7, "PBE0-D3(BJ)": 33.6, "r²SCAN-D4": 28.5, "LC-ωPBE-D3(BJ)": 36.2, "ωB97M-V in C-PCM": 20.4}, {"member": "Si(SiH₃)₃–SiH₃", "ωB97M-V": 59.4, "PBE0-D3(BJ)": 64.2, "r²SCAN-D4": 65.3, "LC-ωPBE-D3(BJ)": 77.9, "ωB97M-V in C-PCM": 54.9}], "agreement": {"margin": 4.0, "all methods": {"on_each_member's_sign": {"agree": 4, "disagree": 0}, "on_each_pair's_order": {"agree": 3, "disagree": 0, "too_close_to_tell": 3}}, "PBE0-D3(BJ) against ωB97M-V": {"on_each_member's_sign": {"agree": 4, "disagree": 0}, "on_each_pair's_order": {"agree": 3, "disagree": 0, "too_close_to_tell": 3}, "mean_difference": 5.1, "mean_absolute_difference_as_percent_of_the_mean_size": 14.3, "mean_absolute_difference_in_changes_between_members_as_percent_of_their_mean_size": 2.2}, "r²SCAN-D4 against ωB97M-V": {"on_each_member's_sign": {"agree": 4, "disagree": 0}, "on_each_pair's_order": {"agree": 3, "disagree": 0, "too_close_to_tell": 3}, "mean_difference": 0.95, "mean_absolute_difference_as_percent_of_the_mean_size": 6.4, "mean_absolute_difference_in_changes_between_members_as_percent_of_their_mean_size": 26.2}, "LC-ωPBE-D3(BJ) against ωB97M-V": {"on_each_member's_sign": {"agree": 4, "disagree": 0}, "on_each_pair's_order": {"agree": 3, "disagree": 0, "too_close_to_tell": 3}, "mean_difference": 10.4, "mean_absolute_difference_as_percent_of_the_mean_size": 29.1, "mean_absolute_difference_in_changes_between_members_as_percent_of_their_mean_size": 34.9}, "ωB97M-V in C-PCM against ωB97M-V": {"on_each_member's_sign": {"agree": 4, "disagree": 0}, "on_each_pair's_order": {"agree": 3, "disagree": 0, "too_close_to_tell": 3}, "mean_difference": -8.23, "mean_absolute_difference_as_percent_of_the_mean_size": 23.1, "mean_absolute_difference_in_changes_between_members_as_percent_of_their_mean_size": 19.0}}}]}